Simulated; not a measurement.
{"series": "Wet etching by F⁻ with NH₄⁺, with 3 further water molecules: Si–OSiH₃, with OSiH₃ or CH₃ on the centre", "what_changes": "the number of CH₃ groups on the centre", "about": "These values are gathered from the members' own records, and the series may have further members that aren't given here. A pair of members is compared in the methods that have both. The methods disagree on it if two put it in opposite orders, each by more than any stated margin, and it's otherwise too close to tell if one is within that margin. Signs are counted likewise. A percentage is null where the mean size is within the margin. Agreement between methods doesn't show that they're right.", "quantities": [{"quantity": "the free-energy barrier at 25 °C, in kJ/mol, as the largest rise from the separate reactants, their complex or an intermediate", "methods_and_checks": ["Each cluster is a free molecule, whose name gives the bond that breaks after a dash, or as atoms 1 and 2 of its SMILES, and one step's rate isn't a film's etch rate. The functionals' values are def2-TZVPD single points by PySCF 2.15.1, in SMD water unless another continuum is named, on B3LYP-D4's structures, which a learned potential proposed, and with B3LYP-D4's vibrations. Any CCSD(T) is Psi4 1.11's DLPNO, with MP2's correction to the basis limit and ωB97M-V's solvation. The separate reactants are the cluster alone, and the etchant with its waters, each at 1 mol/L but for water, which is pure. Every method's barrier is along the path whose top is the lowest found by ωB97M-V, though it may start from a minimum beside that path, and every method's highest free energy is on that same path, which needn't be the lowest by the other methods. These calculations missed their check against measurements. ωB97M-V's barriers are 13 kJ/mol (17%) off on average for molecules in water, and order 49 of 53 clearly different pairs rightly, but its differences are about as far off as the measured ones are large. Against films' etch rates it's 27 kJ/mol (30%) off for Si, Ge and their compounds, and 44 (54%) too low for metals' oxides. It orders only 24 of 35 clear pairs of films rightly, and wrongly makes nitride faster than silica in dilute HF, and Ge slower than Si in H₂O₂.", "The etchant's parts start together, and the cost of bringing them together from a dilute bath is left out."], "members": [{"member": "Si(OSiH₃)₃–OSiH₃", "note": "Associative. Its zero leaves out the coming together of F⁻ and NH₄⁺ from a dilute bath, whose free energy is −6 kJ/mol by ωB97M-V at 1 mol/L, from three waters round each.", "ωB97M-V": 90.1, "PBE0-D3(BJ)": 92.0, "r²SCAN-D4": 85.4, "LC-ωPBE-D3(BJ)": 96.3, "ωB97M-V in C-PCM": 88.8}, {"member": "Si(OSiH₃)₂(CH₃)–OSiH₃", "note": "Associative. Its zero leaves out the coming together of F⁻ and NH₄⁺ from a dilute bath, whose free energy is −6 kJ/mol by ωB97M-V at 1 mol/L, from three waters round each.", "ωB97M-V": 87.9, "PBE0-D3(BJ)": 89.3, "r²SCAN-D4": 83.3, "LC-ωPBE-D3(BJ)": 95.0, "ωB97M-V in C-PCM": 87.2}, {"member": "Si(OSiH₃)(CH₃)₂–OSiH₃", "note": "Associative. Its zero leaves out the coming together of F⁻ and NH₄⁺ from a dilute bath, whose free energy is −6 kJ/mol by ωB97M-V at 1 mol/L, from three waters round each.", "ωB97M-V": 89.9, "PBE0-D3(BJ)": 90.2, "r²SCAN-D4": 86.2, "LC-ωPBE-D3(BJ)": 97.9, "ωB97M-V in C-PCM": 84.7}, {"member": "Si(CH₃)₃–OSiH₃", "note": "Associative. Its zero leaves out the coming together of F⁻ and NH₄⁺ from a dilute bath, whose free energy is −6 kJ/mol by ωB97M-V at 1 mol/L, from three waters round each.", "ωB97M-V": 92.8, "PBE0-D3(BJ)": 96.7, "r²SCAN-D4": 94.3, "LC-ωPBE-D3(BJ)": 101.1, "ωB97M-V in C-PCM": 88.5}], "agreement": {"margin": 4.0, "all methods": {"on_each_member's_sign": {"agree": 4, "disagree": 0}, "on_each_pair's_order": {"agree": 0, "disagree": 0, "too_close_to_tell": 6}}, "PBE0-D3(BJ) against ωB97M-V": {"on_each_member's_sign": {"agree": 4, "disagree": 0}, "on_each_pair's_order": {"agree": 1, "disagree": 0, "too_close_to_tell": 5}, "mean_difference": 1.88, "mean_absolute_difference_as_percent_of_the_mean_size": 2.1, "mean_absolute_difference_in_changes_between_members_as_percent_of_their_mean_size": null}, "r²SCAN-D4 against ωB97M-V": {"on_each_member's_sign": {"agree": 4, "disagree": 0}, "on_each_pair's_order": {"agree": 1, "disagree": 0, "too_close_to_tell": 5}, "mean_difference": -2.88, "mean_absolute_difference_as_percent_of_the_mean_size": 4.0, "mean_absolute_difference_in_changes_between_members_as_percent_of_their_mean_size": null}, "LC-ωPBE-D3(BJ) against ωB97M-V": {"on_each_member's_sign": {"agree": 4, "disagree": 0}, "on_each_pair's_order": {"agree": 1, "disagree": 0, "too_close_to_tell": 5}, "mean_difference": 7.4, "mean_absolute_difference_as_percent_of_the_mean_size": 8.2, "mean_absolute_difference_in_changes_between_members_as_percent_of_their_mean_size": null}, "ωB97M-V in C-PCM against ωB97M-V": {"on_each_member's_sign": {"agree": 4, "disagree": 0}, "on_each_pair's_order": {"agree": 0, "disagree": 0, "too_close_to_tell": 6}, "mean_difference": -2.88, "mean_absolute_difference_as_percent_of_the_mean_size": 3.2, "mean_absolute_difference_in_changes_between_members_as_percent_of_their_mean_size": null}}}, {"quantity": "the path's highest free energy above the separate reactants at 25 °C, in kJ/mol", "methods_and_checks": ["Each cluster is a free molecule, whose name gives the bond that breaks after a dash, or as atoms 1 and 2 of its SMILES, and one step's rate isn't a film's etch rate. The functionals' values are def2-TZVPD single points by PySCF 2.15.1, in SMD water unless another continuum is named, on B3LYP-D4's structures, which a learned potential proposed, and with B3LYP-D4's vibrations. Any CCSD(T) is Psi4 1.11's DLPNO, with MP2's correction to the basis limit and ωB97M-V's solvation. The separate reactants are the cluster alone, and the etchant with its waters, each at 1 mol/L but for water, which is pure. Every method's barrier is along the path whose top is the lowest found by ωB97M-V, though it may start from a minimum beside that path, and every method's highest free energy is on that same path, which needn't be the lowest by the other methods. These calculations missed their check against measurements. ωB97M-V's barriers are 13 kJ/mol (17%) off on average for molecules in water, and order 49 of 53 clearly different pairs rightly, but its differences are about as far off as the measured ones are large. Against films' etch rates it's 27 kJ/mol (30%) off for Si, Ge and their compounds, and 44 (54%) too low for metals' oxides. It orders only 24 of 35 clear pairs of films rightly, and wrongly makes nitride faster than silica in dilute HF, and Ge slower than Si in H₂O₂.", "The etchant's parts start together, and the cost of bringing them together from a dilute bath is left out."], "members": [{"member": "Si(OSiH₃)₃–OSiH₃", "ωB97M-V": 90.1, "PBE0-D3(BJ)": 92.0, "r²SCAN-D4": 85.4, "LC-ωPBE-D3(BJ)": 96.3, "ωB97M-V in C-PCM": 88.8}, {"member": "Si(OSiH₃)₂(CH₃)–OSiH₃", "ωB97M-V": 87.9, "PBE0-D3(BJ)": 89.3, "r²SCAN-D4": 83.3, "LC-ωPBE-D3(BJ)": 95.0, "ωB97M-V in C-PCM": 87.2}, {"member": "Si(OSiH₃)(CH₃)₂–OSiH₃", "ωB97M-V": 89.9, "PBE0-D3(BJ)": 90.2, "r²SCAN-D4": 86.2, "LC-ωPBE-D3(BJ)": 97.9, "ωB97M-V in C-PCM": 84.7}, {"member": "Si(CH₃)₃–OSiH₃", "ωB97M-V": 92.8, "PBE0-D3(BJ)": 96.7, "r²SCAN-D4": 94.3, "LC-ωPBE-D3(BJ)": 101.1, "ωB97M-V in C-PCM": 88.5}], "agreement": {"margin": 4.0, "all methods": {"on_each_member's_sign": {"agree": 4, "disagree": 0}, "on_each_pair's_order": {"agree": 0, "disagree": 0, "too_close_to_tell": 6}}, "PBE0-D3(BJ) against ωB97M-V": {"on_each_member's_sign": {"agree": 4, "disagree": 0}, "on_each_pair's_order": {"agree": 1, "disagree": 0, "too_close_to_tell": 5}, "mean_difference": 1.88, "mean_absolute_difference_as_percent_of_the_mean_size": 2.1, "mean_absolute_difference_in_changes_between_members_as_percent_of_their_mean_size": null}, "r²SCAN-D4 against ωB97M-V": {"on_each_member's_sign": {"agree": 4, "disagree": 0}, "on_each_pair's_order": {"agree": 1, "disagree": 0, "too_close_to_tell": 5}, "mean_difference": -2.88, "mean_absolute_difference_as_percent_of_the_mean_size": 4.0, "mean_absolute_difference_in_changes_between_members_as_percent_of_their_mean_size": null}, "LC-ωPBE-D3(BJ) against ωB97M-V": {"on_each_member's_sign": {"agree": 4, "disagree": 0}, "on_each_pair's_order": {"agree": 1, "disagree": 0, "too_close_to_tell": 5}, "mean_difference": 7.4, "mean_absolute_difference_as_percent_of_the_mean_size": 8.2, "mean_absolute_difference_in_changes_between_members_as_percent_of_their_mean_size": null}, "ωB97M-V in C-PCM against ωB97M-V": {"on_each_member's_sign": {"agree": 4, "disagree": 0}, "on_each_pair's_order": {"agree": 0, "disagree": 0, "too_close_to_tell": 6}, "mean_difference": -2.88, "mean_absolute_difference_as_percent_of_the_mean_size": 3.2, "mean_absolute_difference_in_changes_between_members_as_percent_of_their_mean_size": null}}}]}